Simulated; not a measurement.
{"formula": "LiGd(CO3)2", "space_group": "C2/c", "property": "Bader charges", "method": {"name": "r²SCAN, with Bader's analysis of the density", "program": "our DFT code", "known_error": "In our tests on over 100 crystals, our DFT code's and VASP's mean charges of an element differed by 0.01 e in the median, and by about 0.3 e at most, in perchlorates, where our DFT code's match a calculation with all the electrons."}, "notes": ["A Bader charge is not an oxidation state: in a salt it's usually smaller, and in an alloy it also counts how the atoms share the space.", "Our own script averages the atoms' charges, and gives any maximum of the density on a bond between two like atoms of a non-metal or metalloid to those atoms.", "The remaining notes are on the crystal's structure and ground state.", "The gap in r²SCAN is typically 20 to 30% too narrow, by our tests.", "r²SCAN can choose the wrong magnetic order, or give one to a crystal that really has none."], "caution": "The crystal's structure or ground state is in some doubt; see the notes after the results.", "values": {"mean_charges_e": {"Li": 0.9, "Gd": 2.32, "C": 2.39, "O": -1.33}, "mean_basin_volumes_Å3": {"Li": 3.0, "Gd": 14.0, "C": 3.0, "O": 13.6}}, "structure": {"cell": {"a": 9.823, "b": 7.668, "c": 6.73, "beta": 124.21}, "sites": [["Li", "4e", 0, 0.2463, 0.25], ["Gd", "4e", 0, 0.8049, 0.25], ["C", "8f", 0.2297, 0.4476, 0.6298], ["O", "8f", 0.1192, 0.3317, 0.5616], ["O", "8f", 0.1196, 0.0779, 0.1908], ["O", "8f", 0.2004, 0.4067, 0.0203]], "relaxed_in": "r²SCAN", "starting_structure": "a guess, made by putting other elements into another crystal's structure, and relaxing or resizing it with learned potentials"}, "ground_state": {"method": "r²SCAN", "program": "our DFT code", "energy_above_hull_meV_per_atom": 0, "magnetic_order": "ferromagnetic", "kind_of_order_is_decided_in_this_method": false}, "notes_on_the_results": {"notes": ["The remaining notes are on the crystal's structure and ground state.", "The magnetic order is undecided, since the lowest states are too close to rank with confidence.", "The gap depends on the order: in r²SCAN and on the same k-points, another state, with opposed spins and no net moment, has a gap that is 0.10 eV wider."]}, "run_times": {"this_property": ["Our DFT code, r²SCAN single point with Bader charges (20 atoms, 192 k-points, spin-polarised): 33 s on 16 vCPUs (AMD EPYC)."]}}